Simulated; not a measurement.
{"material": "P3₁21 GeO₂(10-10) on Fd-3m MgAl₂O₄(111)", "family": "junctions of semiconductors and insulators", "design": {"substrate": "MgAl2O4", "film": "GeO2 P3_121", "fit": 1}, "method": "One abrupt interface between two stoichiometric slabs in vacuum, at 0 K, with the film strained to the substrate. Indices are on the axes of each space group's standard setting. Each crystal was relaxed beforehand in r²SCAN+rVV10 in VASP. The learned potential PET-MAD ranked its faces and endings, and with D3 chose the arrangement, and but for magnetic metals and some other magnets set the film's thinning and inner displacements and each slab's far face, which DFT holds as they are. r²SCAN+rVV10 in our DFT code (PAW, 480 eV, dipole correction) relaxed up to 6 Å on each side of the interface, and the same atoms of each slab alone, for up to three pairs of endings. The values are those of the pair with the highest work of separation less the cost of its two cuts, which is the potential's less what the bare slabs gain in DFT. Band edges are those of the unstrained bulk crystals in HSE06, plus any spin–orbit shift from r²SCAN in VASP, lined up by the atoms' potentials in each slab's middle, and followed to the interface along any field there.", "check_against_measurements": {"summary": "The valence offsets were compared with published measurements on 103 pairs, whatever face was measured, and the conduction offsets on 40, many of them derived from measured gaps. They were 0.91 and 0.93 eV off (root mean square). Half of the valence offsets were within 0.38 eV, but 19 missed by over 1 eV, and the worst by 3.9 eV. Sorted afterwards, those with a face that is said to be made neutral by a partly filled plane, or with a warning of a field, did no better than predicting no change, and those with a gap of over 6 eV were about 1.2 eV off. The work and the dipole are unchecked. About a fifth of the library was added after this comparison: most of its magnets, ordered alloys and semimetals, every crystal of over 24 atoms, and those with Pr, Nd or a noble gas.", "properties": {"valence offset": {"bar": "missed, with a mean error in a change of 0.92 eV, against a bar of 0.35 and 1.76 for predicting no change", "least_change_taken_as_resolved": "0.95 eV"}, "conduction offset": {"bar": "missed, with a mean error in a change of 0.70 eV, against a bar of 0.35 and 1.42 for predicting no change", "least_change_taken_as_resolved": "0.95 eV"}}}, "known_limit": "Our DFT code often warns that a k-mesh, which is shifted off Γ, lacks the crystal's symmetry. For 107 bulk crystals with that warning, the HSE06 gaps were within 0.1 eV of VASP's. Its effect on the slabs is untested.", "warnings": ["Nothing tests how far the two crystals would react in time, or whether this interface could be grown. Other faces, endings or oxygen contents can give very different values."], "caution": "Some of these results are doubtful; see the notes after them.", "substrate": {"formula": "MgAl2O4", "space_group": "Fd-3m", "lattice_lengths_A": [8.062, 8.062, 8.062], "face": "(111)", "cells_in_the_ending": 2, "outer_planes_before_relaxing": "Al, Mg₂ at 0.6 Å, O₈ at 1.3 Å, Al₆ at 2.3 Å", "on_the_relaxed_bare_face": "each element's outermost atom lies at a depth of 0.0 Å for Al, 0.3 Å for Mg and 0.6 Å for O", "hse06_gap_eV": 7.27, "r2scan_rvv10_gap_without_spin_orbit_coupling_eV": 6.22, "spin_orbit_coupling_included": false, "bare_ionisation_energy_eV": 5.28, "bare_electron_affinity_eV": -1.99}, "film": {"formula": "GeO2", "space_group": "P3_121", "lattice_lengths_A": [4.927, 4.927, 5.651], "face": "(10-10)", "cells_in_the_ending": 1, "outer_planes_before_relaxing": "O, GeO at 0.5 Å, GeO at 1.2 Å, O at 1.6 Å", "on_the_relaxed_bare_face": "each element's outermost atom lies at a depth of 0.0 Å for O and 0.8 Å for Ge", "note": "The lattice lengths are the unstrained crystal's, and the bare levels the strained film's.", "hse06_gap_eV": 5.43, "r2scan_rvv10_gap_without_spin_orbit_coupling_eV": 4.14, "spin_orbit_coupling_included": true, "bare_ionisation_energy_eV": 9.52, "bare_electron_affinity_eV": 4.09}, "fit": "2 cells of GeO₂(10-10) on 2 of MgAl₂O₄(111), with [0001] along [1-10], in 56.3 Å² and 202 atoms; the film is strained by +0.9% and +0.2% in the plane and −0.1% along its normal", "values": {"valence_offset_eV": -0.67, "conduction_offset_eV": -2.51, "work_of_separation_J_per_m2": 2.5, "shortest_distance_across_A": 1.77, "interface_dipole_eV": 3.57, "alignment": "staggered (type II), with the lower conduction edge in GeO₂ and the higher valence edge in MgAl₂O₄"}, "standard_errors": {"valence_offset_eV": 0.07, "conduction_offset_eV": 0.07, "interface_dipole_eV": 0.07}, "definitions": {"valence_offset_eV": "The film's valence edge less the substrate's.", "conduction_offset_eV": "The film's conduction edge less the substrate's.", "work_of_separation_J_per_m2": "The energy to part the interface into two relaxed slabs, with the film still strained.", "shortest_distance_across_A": "The shortest distance between an atom of the substrate and one of the film.", "interface_dipole_eV": "How far joining raises the film's levels against the substrate's, from where a common vacuum level puts them.", "standard_errors": "Rough allowances for tied endings, a field in a slab, charge in r²SCAN's bands or a semimetal's gap on the k-mesh. They aren't statistical, and leave out the method's own error."}, "search": ["the learned potential PET-MAD, with D3's dispersion, relaxed 32 placings of 2 pairs of endings, and has a work of separation of 2.52 J/m² for this one", "MgAl₂O₄(111) is made neutral by a partly filled outer plane, and ends, before relaxing and in 2 cells of its face, in Al, Mg₂ at 0.6 Å, O₈ at 1.3 Å, Al₆ at 2.3 Å", "GeO₂ ends, before relaxing and in one cell of its face, in O, GeO at 0.5 Å, GeO at 1.2 Å, O at 1.6 Å", "GeO₂ is chiral, and the search may have laid it in either hand"], "other_endings": ["in the same DFT with GeO₂ ending in O, Ge at 0.4 Å, O at 0.7 Å, O at 1.7 Å, which ranks 0.32 J/m² behind: valence offset +0.11 eV, conduction offset −1.73 eV, dipole +4.43 eV and work of separation 2.51 J/m², with a bare ionisation energy of 9.60 eV for GeO₂ and Ge–O nearest across (its joined cell's furthest atom, of O, moved 2.28 Å; less sure, for a field in a slab, states deep in a bare slab's gap, a rearranged joined cell, a rearranged bare slab and the start of a reaction or of mixing)"], "bonding": "shortest distance across 1.77 Å (Ge–O, the film's atom first); contacts within 1.17 times their covalent radii and 0.7 Å of both atoms' shortest: Ge–O 3.6 per nm² at 1.77–1.79 Å, O–Al 3.6 per nm² at 1.80 Å, O–Mg 3.6 per nm² at 2.02–2.03 Å", "structure": {"cell_A": [[-2.85, 4.937, 0.0], [-8.551, -4.937, 0.0], [0.0, 0.0, 51.84]], "symbols": "Al Mg Mg O O O O O O O O Al Al Al Al Al Al O O O O O O O O Mg Mg Al Al Mg Mg O O O O O O O O Al Al Al Al Al Al O O O O O O O O Mg Mg Al Al Mg Mg O O O O O O O O Al Al Al Al Al Al O O O O O O O O Mg Mg Al Al Mg Mg O O O O O O O O Al Al Al Al Al Al O O O O O O O O Mg Mg Al O Ge O O O Ge Ge O O O Ge O O O Ge Ge O O O Ge O O O Ge Ge O O O Ge O O O Ge Ge O O O Ge O O O Ge Ge O O O Ge O O O Ge Ge O O O Ge O O O Ge Ge O O O Ge O O O Ge Ge O O O Ge O O O Ge Ge O O O Ge O O O Ge Ge O O", "substrate_atoms": 112, "positions_from_the_learned_potential_A": [[-5.71, 3.28, 6.75], [-8.65, 1.59, 7.13], [-2.75, 1.71, 7.2], [-7.18, -2.41, 7.83], [-4.18, -2.41, 7.55], [-8.53, -0.07, 7.83], [-4.41, 2.51, 7.54], [-9.87, -2.41, 7.87], [-2.88, -0.14, 7.53], [-2.87, 4.93, 7.86], [-5.69, 0.01, 7.87], [-4.37, -0.79, 8.84], [-4.16, 4.18, 8.86], [-5.72, 1.55, 8.84], [-9.93, -0.8, 8.73], [-7.17, -0.85, 8.7], [-8.51, -3.26, 8.73], [-2.85, -1.64, 9.62], [-8.52, -1.63, 9.81], [-6.94, 0.78, 9.97], [-7.32, -4.22, 9.96], [-5.65, -1.46, 9.97], [-1.31, 0.7, 9.96], [-4.38, 0.76, 9.91], [-2.9, 3.45, 9.96], [-8.59, 1.62, 10.54], [-2.81, 1.67, 10.59], [-8.54, -4.93, 11.14], [-5.72, -0.01, 11.16], [-5.7, 3.29, 11.65], [-8.55, -1.65, 11.7], [-4.43, -0.73, 12.38], [-1.27, -0.73, 12.38], [-5.7, 1.47, 12.38], [-10.13, -0.73, 12.38], [-6.97, -0.73, 12.38], [-8.55, -3.47, 12.38], [-5.7, -3.29, 12.51], [-2.85, 1.65, 12.51], [-1.43, 0.82, 13.48], [-7.13, -4.11, 13.48], [-2.85, 3.29, 13.48], [-7.13, 0.82, 13.48], [-4.28, 0.82, 13.48], [-5.7, -1.65, 13.48], [-0.0, -0.0, 14.46], [-5.7, -0.0, 14.46], [-4.12, 2.38, 14.58], [-4.43, -2.56, 14.58], [-2.85, 0.18, 14.58], [-6.97, -2.56, 14.58], [-1.58, 2.38, 14.58], [-8.55, 0.18, 14.58], [-2.85, -1.65, 15.23], [-8.55, -1.65, 15.23], [-5.7, -3.29, 15.81], [-2.85, 1.65, 15.81], [-0.0, -0.0, 16.39], [-5.7, -0.0, 16.39], [-1.58, 0.91, 17.04], [-6.97, -4.03, 17.04], [-2.85, 3.11, 17.04], [-7.28, 0.91, 17.04], [-4.12, 0.91, 17.04], [-5.7, -1.82, 17.04], [-2.85, -1.65, 17.16], [-8.55, -1.65, 17.16], [-7.13, -2.47, 18.14], [-4.28, -2.47, 18.14], [-8.55, 0.0, 18.14], [-4.28, 2.47, 18.14], [-1.43, 2.47, 18.14], [-2.85, -0.0, 18.14], [-5.7, -3.29, 19.11], [-2.85, 1.65, 19.11], [-9.82, -0.91, 19.24], [-1.58, -0.91, 19.24], [-8.55, -3.11, 19.24], [-4.12, -0.91, 19.24], [-7.28, -0.91, 19.24], [-5.7, 1.82, 19.24], [-8.54, -4.93, 19.96], [-5.71, -0.0, 19.83], [-5.69, 3.29, 20.47], [-8.57, -1.65, 20.48], [-5.74, -3.29, 21.02], [-2.88, 1.62, 21.09], [-7.31, -2.4, 21.72], [-6.98, 2.54, 21.69], [-8.59, -0.14, 21.7], [-4.46, 2.57, 21.7], [-9.84, -2.39, 21.62], [-2.87, -0.23, 21.69], [-8.48, -4.9, 21.92], [-5.71, -0.01, 21.73], [-4.32, -0.81, 22.67], [-1.38, -0.79, 22.89], [-5.69, 1.59, 22.71], [-10.08, -0.98, 22.83], [-7.22, -0.85, 22.78], [-8.69, -3.26, 22.91], [-5.76, 3.23, 23.87], [-8.64, -1.58, 23.74], [-6.92, 0.71, 23.8], [-7.47, -3.92, 24.25], [-5.69, -1.49, 23.74], [-1.46, 0.78, 23.75], [-4.45, 0.72, 23.83], [-2.9, 3.33, 23.82], [-8.5, 1.62, 24.16], [-2.89, 1.59, 24.62], [-5.65, -0.15, 24.99], [-5.66, -2.16, 45.08], [-2.64, 1.14, 44.19], [-7.53, 0.03, 45.09], [-3.86, -0.07, 43.84], [-6.11, 2.1, 43.73], [-7.68, 1.51, 44.18], [-3.18, -1.35, 42.82], [-8.59, 1.39, 42.66], [-6.51, -0.65, 42.62], [-4.0, -1.26, 41.3], [-5.61, -0.56, 41.15], [-5.55, 1.15, 40.82], [-6.34, -1.46, 39.84], [-8.41, 0.71, 39.53], [-5.28, 1.9, 39.27], [-5.52, -2.62, 38.82], [-6.68, 2.68, 38.56], [-4.69, 0.6, 38.25], [-6.3, -2.51, 37.27], [-3.57, 0.69, 36.92], [-7.71, -0.07, 36.57], [-4.2, -0.23, 35.58], [-6.27, 1.95, 35.27], [-7.42, 0.67, 35.01], [-3.38, -1.39, 34.56], [-8.82, 1.44, 34.3], [-6.83, -0.63, 33.99], [-4.16, -1.28, 33.01], [-5.71, -0.54, 32.66], [-5.58, 1.17, 32.3], [-6.34, -1.46, 31.32], [-8.41, 0.71, 31.01], [-5.28, 1.9, 30.75], [-5.53, -2.63, 30.32], [-6.69, 2.67, 30.05], [-4.66, 0.84, 29.43], [-6.31, -2.49, 28.76], [-3.25, 1.27, 28.46], [-7.74, 0.04, 28.45], [-4.37, -0.67, 26.14], [-5.97, 1.66, 26.34], [-7.41, 0.7, 26.88], [-3.06, -1.62, 25.66], [-5.84, -3.28, 26.15], [-7.0, -0.72, 26.03], [-1.38, 0.31, 45.08], [-6.92, -1.33, 44.19], [-3.25, 2.5, 45.09], [-8.13, -2.54, 43.84], [-10.38, -0.37, 43.73], [-3.4, 3.98, 44.18], [-7.45, -3.82, 42.82], [-4.31, 3.86, 42.66], [-2.24, 1.82, 42.62], [-8.28, -3.73, 41.3], [-1.34, 1.91, 41.15], [-9.83, -1.32, 40.82], [-2.06, 1.01, 39.84], [-4.13, 3.18, 39.53], [-9.56, -0.57, 39.27], [-1.24, -0.16, 38.82], [-10.96, 0.21, 38.56], [-8.96, -1.87, 38.25], [-2.03, -0.04, 37.27], [-7.85, -1.77, 36.92], [-3.44, 2.4, 36.57], [-8.48, -2.7, 35.58], [-10.54, -0.52, 35.27], [-3.15, 3.14, 35.01], [-7.65, -3.86, 34.56], [-4.55, 3.91, 34.3], [-2.55, 1.83, 33.99], [-8.44, -3.74, 33.01], [-1.44, 1.93, 32.66], [-9.85, -1.3, 32.3], [-2.06, 1.01, 31.32], [-4.13, 3.18, 31.01], [-9.56, -0.57, 30.75], [-1.21, -0.16, 30.33], [-8.09, -4.64, 30.13], [-9.0, -1.88, 29.72], [-1.99, 0.12, 28.76], [-7.85, -1.75, 28.4], [-3.09, 3.03, 28.72], [-8.55, -2.74, 27.07], [-10.33, -0.4, 26.72], [-3.11, 3.49, 27.02], [-7.57, -3.74, 26.01], [-1.63, -0.8, 26.21], [-3.09, 1.72, 26.65]], "relaxed_positions_A": [[-5.71, 3.28, 6.75], [-8.65, 1.59, 7.13], [-2.75, 1.71, 7.2], [-7.18, -2.41, 7.83], [-4.18, -2.41, 7.55], [-8.53, -0.07, 7.83], [-4.41, 2.51, 7.54], [-9.87, -2.41, 7.87], [-2.88, -0.14, 7.53], [-2.87, 4.93, 7.86], [-5.69, 0.01, 7.87], [-4.37, -0.79, 8.84], [-4.16, 4.18, 8.86], [-5.72, 1.55, 8.84], [-9.93, -0.8, 8.73], [-7.17, -0.85, 8.7], [-8.51, -3.26, 8.73], [-2.85, -1.64, 9.62], [-8.52, -1.63, 9.81], [-6.94, 0.78, 9.97], [-7.32, -4.22, 9.96], [-5.65, -1.46, 9.97], [-1.31, 0.7, 9.96], [-4.38, 0.76, 9.91], [-2.9, 3.45, 9.96], [-8.59, 1.62, 10.54], [-2.81, 1.67, 10.59], [-8.54, -4.93, 11.14], [-5.72, -0.01, 11.16], [-5.7, 3.29, 11.65], [-8.55, -1.65, 11.7], [-4.43, -0.73, 12.38], [-1.27, -0.73, 12.38], [-5.7, 1.47, 12.38], [-10.13, -0.73, 12.38], [-6.97, -0.73, 12.38], [-8.55, -3.47, 12.38], [-5.7, -3.29, 12.51], [-2.85, 1.65, 12.51], [-1.43, 0.82, 13.48], [-7.13, -4.11, 13.48], [-2.85, 3.29, 13.48], [-7.13, 0.82, 13.48], [-4.28, 0.82, 13.48], [-5.7, -1.65, 13.48], [0.0, 0.0, 14.46], [-5.7, 0.0, 14.46], [-4.12, 2.38, 14.58], [-4.43, -2.56, 14.58], [-2.85, 0.18, 14.58], [-6.97, -2.56, 14.58], [-1.58, 2.38, 14.58], [-8.55, 0.18, 14.58], [-2.85, -1.65, 15.23], [-8.55, -1.65, 15.23], [-5.7, -3.29, 15.81], [-2.85, 1.65, 15.81], [0.0, 0.0, 16.39], [-5.7, 0.0, 16.39], [-1.58, 0.91, 17.04], [-6.97, -4.03, 17.04], [-2.85, 3.11, 17.04], [-7.28, 0.91, 17.04], [-4.12, 0.91, 17.04], [-5.7, -1.82, 17.04], [-2.85, -1.65, 17.16], [-8.55, -1.65, 17.16], [-7.13, -2.47, 18.14], [-4.28, -2.47, 18.14], [-8.55, 0.0, 18.14], [-4.28, 2.47, 18.14], [-1.43, 2.47, 18.14], [-2.85, 0.0, 18.14], [-5.7, -3.29, 19.11], [-2.85, 1.65, 19.11], [-9.82, -0.91, 19.24], [-1.58, -0.91, 19.24], [-8.55, -3.11, 19.24], [-4.12, -0.91, 19.24], [-7.28, -0.91, 19.24], [-5.7, 1.82, 19.24], [-8.54, -4.93, 19.93], [-5.71, -0.0, 19.83], [-5.69, 3.28, 20.46], [-8.57, -1.65, 20.47], [-5.74, -3.29, 21.01], [-2.87, 1.62, 21.08], [-7.3, -2.4, 21.73], [-6.99, 2.52, 21.71], [-8.59, -0.13, 21.75], [-4.46, 2.56, 21.72], [-9.84, -2.38, 21.63], [-2.87, -0.23, 21.69], [-8.49, -4.91, 21.9], [-5.72, -0.01, 21.75], [-4.31, -0.81, 22.69], [-1.37, -0.8, 22.88], [-5.68, 1.58, 22.73], [-10.07, -0.97, 22.85], [-7.21, -0.86, 22.8], [-8.69, -3.26, 22.89], [-5.76, 3.23, 23.88], [-8.63, -1.6, 23.76], [-6.9, 0.7, 23.85], [-7.46, -3.96, 24.2], [-5.68, -1.5, 23.77], [-1.45, 0.77, 23.75], [-4.44, 0.7, 23.85], [-2.9, 3.33, 23.84], [-8.51, 1.59, 24.05], [-2.88, 1.58, 24.6], [-5.64, -0.16, 25.02], [-5.65, -2.14, 45.03], [-2.63, 1.17, 44.13], [-7.52, 0.06, 45.03], [-3.85, -0.04, 43.78], [-6.1, 2.12, 43.67], [-7.67, 1.54, 44.12], [-3.17, -1.33, 42.77], [-8.58, 1.41, 42.61], [-6.5, -0.63, 42.57], [-3.99, -1.24, 41.25], [-5.6, -0.54, 41.1], [-5.54, 1.17, 40.76], [-6.33, -1.44, 39.79], [-8.4, 0.74, 39.48], [-5.27, 1.93, 39.21], [-5.51, -2.6, 38.77], [-6.67, 2.7, 38.5], [-4.68, 0.62, 38.2], [-6.29, -2.49, 37.21], [-3.56, 0.72, 36.86], [-7.7, -0.04, 36.51], [-4.19, -0.2, 35.53], [-6.26, 1.97, 35.22], [-7.41, 0.69, 34.95], [-3.37, -1.37, 34.51], [-8.81, 1.47, 34.24], [-6.82, -0.61, 33.94], [-4.15, -1.25, 32.95], [-5.7, -0.52, 32.6], [-5.57, 1.19, 32.25], [-6.33, -1.44, 31.26], [-8.4, 0.74, 30.96], [-5.27, 1.93, 30.69], [-5.53, -2.61, 30.24], [-6.69, 2.69, 30.0], [-4.65, 0.85, 29.4], [-6.3, -2.42, 28.69], [-3.26, 1.29, 28.4], [-7.78, 0.11, 28.42], [-4.35, -0.64, 26.18], [-5.96, 1.7, 26.37], [-7.43, 0.76, 26.86], [-3.06, -1.6, 25.67], [-5.85, -3.25, 26.07], [-6.99, -0.71, 26.1], [-1.38, 0.33, 45.03], [-6.91, -1.3, 44.13], [-3.24, 2.53, 45.03], [-8.12, -2.51, 43.78], [-10.37, -0.35, 43.67], [-3.39, 4.01, 44.12], [-7.44, -3.8, 42.77], [-4.3, 3.88, 42.61], [-2.23, 1.84, 42.57], [-8.27, -3.71, 41.25], [-1.33, 1.93, 41.1], [-9.82, -1.3, 40.76], [-2.05, 1.03, 39.79], [-4.12, 3.21, 39.48], [-9.55, -0.54, 39.21], [-1.23, -0.13, 38.77], [-10.95, 0.23, 38.5], [-8.95, -1.84, 38.2], [-2.02, -0.02, 37.21], [-7.84, -1.75, 36.86], [-3.43, 2.43, 36.51], [-8.47, -2.67, 35.53], [-10.54, -0.5, 35.22], [-3.14, 3.16, 34.95], [-7.64, -3.83, 34.51], [-4.54, 3.94, 34.24], [-2.54, 1.86, 33.94], [-8.43, -3.72, 32.95], [-1.43, 1.95, 32.6], [-9.84, -1.27, 32.25], [-2.05, 1.03, 31.26], [-4.12, 3.21, 30.96], [-9.55, -0.54, 30.69], [-1.2, -0.13, 30.26], [-8.08, -4.6, 30.09], [-8.98, -1.85, 29.66], [-2.0, 0.15, 28.71], [-7.85, -1.69, 28.31], [-3.09, 3.05, 28.67], [-8.55, -2.74, 27.04], [-10.3, -0.36, 26.7], [-3.08, 3.52, 26.97], [-7.58, -3.71, 25.95], [-1.62, -0.77, 26.21], [-3.07, 1.74, 26.61]], "largest_force_eV_per_A": 0.066}, "notes_on_the_results": {"warnings": ["The slab of MgAl₂O₄ carries a field, by which its levels are put 0.44 eV lower at the interface than in its middle. The values are less sure for that.", "Alone, the slab of MgAl₂O₄ has states deep in its gap, as a face that isn't fully reconstructed does. Its bare levels, the dipole and the work may therefore be far from a real surface's, and so may the line-up where the crystals hardly bond.", "The joined cell has rearranged, moving an atom of O in GeO₂ by 1.3 Å, and another search could end elsewhere.", "The crystals have begun to react or mix, and the values include that. These atoms have lost at least half of their shortest bonds to their own crystal, and are bonded to the other: 1 O of GeO₂ (from Ge to Al).", "Alone, the slab of GeO₂ has rearranged, moving an atom of O by 2.5 Å. Its bare levels are that slab's, and the work is measured against it."]}, "run_times": ["structure search with the learned potential PET-MAD and D3 (202 atoms): 814 s on 16 vCPUs (AMD EPYC).", "r²SCAN+rVV10 potentials and edges of a bulk crystal in our DFT code, 2 runs (9 to 14 atoms): 4 s each on 16 vCPUs (AMD EPYC).", "HSE06 band edges of a bulk crystal in our DFT code, 2 runs (9 to 14 atoms): 9 to 11 s each on 16 vCPUs (AMD EPYC, Intel Xeon).", "r²SCAN+rVV10 relaxation of a slab in our DFT code, 5 runs (90 to 202 atoms): 34 to 462 s each on 16 vCPUs (AMD EPYC, Intel Xeon).", "r²SCAN+rVV10 single point of a slab in our DFT code, 5 runs (90 to 202 atoms): 47 to 232 s each on 16 vCPUs (AMD EPYC, Intel Xeon)."]}